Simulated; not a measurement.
{"series": "Ordered monolayers: R–OH → RO* + H*; bare monoclinic ZrO₂(001); 2.48 molecules per nm²", "what_changes": "the tail", "about": "These values are gathered from the members' own records, and the series may have further members that aren't given here. A pair of members is compared in the methods that have both. The methods disagree on it if two put it in opposite orders, each by more than any stated margin, and it's otherwise too close to tell if one is within that margin. Signs are counted likewise. A percentage is null where the mean size is within the margin. Agreement between methods doesn't show that they're right.", "quantities": [{"quantity": "the energy of the equation, per molecule, in eV", "methods_and_checks": ["Plane-wave PAW DFT in VASP 6.6.1, at 0 K with no vibrations. rev-vdW-DF2 relaxed the structures, and r²SCAN+rVV10, optB88-vdW and BEEF-vdW are single points on those. These calculations missed our marks against measured monolayers, as their changes of work function are off by 69 to 87%, mostly too negative, and their energies are unchecked. A second, harder search of 55 random layers found a packing over 0.1 eV lower for 3 of them, by up to 0.3 eV (16%). It moved their changes of work function, which depend strongly on the packing, by about 0.14 eV (12%) on average, and by up to 1.6 eV."], "members": [{"member": "R = butyl", "rev-vdW-DF2": -2.23, "r²SCAN+rVV10": -2.41, "optB88-vdW": -2.44, "BEEF-vdW": -1.74}, {"member": "R = phenyl", "rev-vdW-DF2": -2.07, "r²SCAN+rVV10": -2.26, "optB88-vdW": -2.27, "BEEF-vdW": -1.64}, {"member": "R = octyl", "rev-vdW-DF2": -2.48, "r²SCAN+rVV10": -2.65, "optB88-vdW": -2.82, "BEEF-vdW": -1.98}, {"member": "R = 1H,1H,2H,2H-perfluorodecyl", "rev-vdW-DF2": -2.68, "r²SCAN+rVV10": -3.02, "optB88-vdW": -3.24, "BEEF-vdW": -2.39}, {"member": "R = dodecyl", "note": "One of the face's O has moved by 1.6 Å under the layer, and the values include that change of the face.", "rev-vdW-DF2": -2.78, "r²SCAN+rVV10": -2.96, "optB88-vdW": -3.27, "BEEF-vdW": -2.26}, {"member": "R = octadecyl", "rev-vdW-DF2": -3.33, "r²SCAN+rVV10": -3.52, "optB88-vdW": -4.01, "BEEF-vdW": -2.63}], "agreement": {"margin": 0.1, "all methods": {"on_each_member's_sign": {"agree": 6, "disagree": 0}, "on_each_pair's_order": {"agree": 13, "disagree": 0, "too_close_to_tell": 2}}, "r²SCAN+rVV10 against rev-vdW-DF2": {"on_each_member's_sign": {"agree": 6, "disagree": 0}, "on_each_pair's_order": {"agree": 14, "disagree": 0, "too_close_to_tell": 1}, "mean_difference": -0.208, "mean_absolute_difference_as_percent_of_the_mean_size": 8.0, "mean_absolute_difference_in_changes_between_members_as_percent_of_their_mean_size": 10.9}, "optB88-vdW against rev-vdW-DF2": {"on_each_member's_sign": {"agree": 6, "disagree": 0}, "on_each_pair's_order": {"agree": 14, "disagree": 0, "too_close_to_tell": 1}, "mean_difference": -0.413, "mean_absolute_difference_as_percent_of_the_mean_size": 15.9, "mean_absolute_difference_in_changes_between_members_as_percent_of_their_mean_size": 44.2}, "BEEF-vdW against rev-vdW-DF2": {"on_each_member's_sign": {"agree": 6, "disagree": 0}, "on_each_pair's_order": {"agree": 13, "disagree": 0, "too_close_to_tell": 2}, "mean_difference": 0.488, "mean_absolute_difference_as_percent_of_the_mean_size": 18.8, "mean_absolute_difference_in_changes_between_members_as_percent_of_their_mean_size": 28.6}}}, {"quantity": "the change of work function, in eV", "methods_and_checks": ["Plane-wave PAW DFT in VASP 6.6.1, at 0 K with no vibrations. rev-vdW-DF2 relaxed the structures, and r²SCAN+rVV10, optB88-vdW and BEEF-vdW are single points on those. These calculations missed our marks against measured monolayers, as their changes of work function are off by 69 to 87%, mostly too negative, and their energies are unchecked. A second, harder search of 55 random layers found a packing over 0.1 eV lower for 3 of them, by up to 0.3 eV (16%). It moved their changes of work function, which depend strongly on the packing, by about 0.14 eV (12%) on average, and by up to 1.6 eV."], "members": [{"member": "R = butyl", "rev-vdW-DF2": -1.34, "r²SCAN+rVV10": -1.34, "optB88-vdW": -1.34, "BEEF-vdW": -1.3}, {"member": "R = phenyl", "rev-vdW-DF2": -0.89, "r²SCAN+rVV10": -0.87, "optB88-vdW": -0.9, "BEEF-vdW": -0.83}, {"member": "R = octyl", "rev-vdW-DF2": -1.31, "r²SCAN+rVV10": -1.31, "optB88-vdW": -1.31, "BEEF-vdW": -1.27}, {"member": "R = 1H,1H,2H,2H-perfluorodecyl", "rev-vdW-DF2": -0.81, "r²SCAN+rVV10": -0.8, "optB88-vdW": -0.81, "BEEF-vdW": -0.77}, {"member": "R = dodecyl", "note": "One of the face's O has moved by 1.6 Å under the layer, and the values include that change of the face.", "rev-vdW-DF2": -1.19, "r²SCAN+rVV10": -1.17, "optB88-vdW": -1.19, "BEEF-vdW": -1.15}, {"member": "R = octadecyl", "rev-vdW-DF2": -1.47, "r²SCAN+rVV10": -1.47, "optB88-vdW": -1.47, "BEEF-vdW": -1.43}], "agreement": {"margin": 0.3, "all methods": {"on_each_member's_sign": {"agree": 6, "disagree": 0}, "on_each_pair's_order": {"agree": 7, "disagree": 0, "too_close_to_tell": 8}}, "r²SCAN+rVV10 against rev-vdW-DF2": {"on_each_member's_sign": {"agree": 6, "disagree": 0}, "on_each_pair's_order": {"agree": 7, "disagree": 0, "too_close_to_tell": 8}, "mean_difference": 0.00833, "mean_absolute_difference_as_percent_of_the_mean_size": 0.7, "mean_absolute_difference_in_changes_between_members_as_percent_of_their_mean_size": 3.6}, "optB88-vdW against rev-vdW-DF2": {"on_each_member's_sign": {"agree": 6, "disagree": 0}, "on_each_pair's_order": {"agree": 7, "disagree": 0, "too_close_to_tell": 8}, "mean_difference": -0.00167, "mean_absolute_difference_as_percent_of_the_mean_size": 0.1, "mean_absolute_difference_in_changes_between_members_as_percent_of_their_mean_size": 1.0}, "BEEF-vdW against rev-vdW-DF2": {"on_each_member's_sign": {"agree": 6, "disagree": 0}, "on_each_pair's_order": {"agree": 7, "disagree": 0, "too_close_to_tell": 8}, "mean_difference": 0.0433, "mean_absolute_difference_as_percent_of_the_mean_size": 3.7, "mean_absolute_difference_in_changes_between_members_as_percent_of_their_mean_size": 2.1}}}]}